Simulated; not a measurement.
{"material": "R-3m Sb₂Te₃(0001) on P-3m1 Ge₂Sb₂Te₅(0001)", "family": "junctions of semiconductors and insulators", "design": {"substrate": "Ge2Sb2Te5", "film": "Sb2Te3", "fit": 1}, "method": "One abrupt interface between two stoichiometric slabs in vacuum, at 0 K, with the film strained to the substrate. Indices are on the axes of each space group's standard setting. Each crystal was relaxed beforehand in r²SCAN+rVV10 in VASP. The learned potential PET-MAD ranked its faces and endings, and with D3 chose the arrangement, and but for magnetic metals and some other magnets set the film's thinning and inner displacements and each slab's far face, which DFT holds as they are. r²SCAN+rVV10 in our DFT code (PAW, 480 eV, dipole correction) relaxed up to 6 Å on each side of the interface, and the same atoms of each slab alone, for up to three pairs of endings. The values are those of the pair with the highest work of separation less the cost of its two cuts, which is the potential's less what the bare slabs gain in DFT. Band edges are those of the unstrained bulk crystals in HSE06, plus any spin–orbit shift, lined up by the atoms' potentials in each slab's middle, and followed to the interface along any field there. The spin–orbit shifts of Ge₂Sb₂Te₅ and Sb₂Te₃ are HSE06's own, on that build. They're how far the whole zone's edges move, against the mean potential, when the coupling is turned on.", "check_against_measurements": {"summary": "The valence offsets were compared with published measurements on 103 pairs, whatever face was measured, and the conduction offsets on 40, many of them derived from measured gaps. They were 0.91 and 0.93 eV off (root mean square). Half of the valence offsets were within 0.38 eV, but 19 missed by over 1 eV, and the worst by 3.9 eV. Sorted afterwards, those with a face that is said to be made neutral by a partly filled plane, or with a warning of a field, did no better than predicting no change, and those with a gap of over 6 eV were about 1.2 eV off. The work and the dipole are unchecked. About a fifth of the library was added after this comparison: most of its magnets, ordered alloys and semimetals, every crystal of over 24 atoms, and those with Pr, Nd or a noble gas.", "properties": {"valence offset": {"bar": "missed, with a mean error in a change of 0.92 eV, against a bar of 0.35 and 1.76 for predicting no change", "least_change_taken_as_resolved": "0.95 eV"}, "conduction offset": {"bar": "missed, with a mean error in a change of 0.70 eV, against a bar of 0.35 and 1.42 for predicting no change", "least_change_taken_as_resolved": "0.95 eV"}}}, "known_limit": "Our DFT code often warns that a k-mesh, which is shifted off Γ, lacks the crystal's symmetry. For 107 bulk crystals with that warning, the HSE06 gaps were within 0.1 eV of VASP's. Its effect on the slabs is untested.", "warnings": ["Ge₂Sb₂Te₅ is a small ordered cell, which stands for a crystal whose mixed atoms are usually disordered. Its gap and band edges may differ from a random one's by a few tenths of an eV.", "Nothing tests how far the two crystals would react in time, or whether this interface could be grown. Other faces, endings or oxygen contents can give very different values."], "caution": "Some of these results are doubtful; see the notes after them.", "substrate": {"formula": "Ge2Sb2Te5", "space_group": "P-3m1", "lattice_lengths_A": [4.243, 4.243, 17.33], "face": "(0001)", "cells_in_the_ending": 1, "outer_planes_before_relaxing": "Te, Sb at 1.7 Å", "on_the_relaxed_bare_face": "each element's outermost atom lies at a depth of 0.0 Å for Te, 1.7 Å for Sb and 5.4 Å for Ge", "hse06_gap_eV": 0.3, "r2scan_rvv10_gap_without_spin_orbit_coupling_eV": 0.37, "spin_orbit_coupling_included": true, "bare_ionisation_energy_eV": 4.67, "bare_electron_affinity_eV": 4.36}, "film": {"formula": "Sb2Te3", "space_group": "R-3m", "lattice_lengths_A": [4.282, 4.282, 31.137], "face": "(0001)", "cells_in_the_ending": 1, "outer_planes_before_relaxing": "Te, Sb at 1.7 Å", "on_the_relaxed_bare_face": "each element's outermost atom lies at a depth of 0.0 Å for Te and 1.7 Å for Sb", "note": "The lattice lengths are the unstrained crystal's, and the bare levels the strained film's.", "hse06_gap_eV": null, "r2scan_rvv10_gap_without_spin_orbit_coupling_eV": 0.32, "spin_orbit_coupling_included": true, "bare_ionisation_energy_eV": null, "bare_electron_affinity_eV": null}, "fit": "1 cell of Sb₂Te₃(0001) on 1 of Ge₂Sb₂Te₅(0001), with [11-20] along [11-20], in 15.6 Å² and 33 atoms; the film is strained by −0.9% and −0.9% in the plane and +0.9% along its normal", "values": {"valence_offset_eV": null, "conduction_offset_eV": null, "work_of_separation_J_per_m2": 0.34, "shortest_distance_across_A": 3.89, "interface_dipole_eV": 0.02, "alignment": null}, "standard_errors": {}, "definitions": {"valence_offset_eV": "The film's valence edge less the substrate's.", "conduction_offset_eV": "The film's conduction edge less the substrate's.", "work_of_separation_J_per_m2": "The energy to part the interface into two relaxed slabs, with the film still strained.", "shortest_distance_across_A": "The shortest distance between an atom of the substrate and one of the film.", "interface_dipole_eV": "How far joining raises the film's levels against the substrate's, from where a common vacuum level puts them."}, "search": ["the learned potential PET-MAD, with D3's dispersion, relaxed 32 placings, and has a work of separation of 0.34 J/m² for this one", "Ge₂Sb₂Te₅ ends, before relaxing and in one cell of its face, in Te, Sb at 1.7 Å", "Sb₂Te₃ ends, before relaxing and in one cell of its face, in Te, Sb at 1.7 Å"], "other_endings": [], "bonding": "shortest distance across 3.89 Å (Te–Te, the film's atom first); contacts within 1.17 times their covalent radii and 0.7 Å of both atoms' shortest: none", "structure": {"cell_A": [[4.243, 0.0, 0.0], [-2.122, 3.675, 0.0], [0.0, 0.0, 76.8]], "symbols": "Te Sb Te Ge Te Ge Te Sb Te Te Sb Te Ge Te Ge Te Sb Te Te Sb Te Sb Te Te Sb Te Sb Te Te Sb Te Sb Te", "substrate_atoms": 18, "positions_from_the_learned_potential_A": [[2.12, 1.23, 6.9], [0.01, 0.0, 8.61], [0.0, 2.45, 10.63], [2.12, 1.22, 12.29], [0.0, 0.0, 14.01], [0.0, 2.45, 15.72], [2.12, 1.22, 17.38], [0.0, 0.0, 19.41], [0.0, 2.45, 21.12], [2.12, 1.22, 24.23], [0.0, 0.0, 25.93], [0.0, 2.45, 27.96], [2.12, 1.22, 29.62], [0.0, 0.0, 31.34], [0.0, 2.45, 33.05], [2.12, 1.23, 34.71], [4.24, 0.0, 36.73], [-0.01, 2.46, 38.43], [-0.01, 2.46, 69.9], [4.23, 0.02, 68.19], [2.11, 1.24, 66.2], [-0.01, 2.46, 64.21], [4.23, 0.01, 62.49], [2.11, 1.24, 59.44], [-0.01, 2.46, 57.72], [4.23, 0.01, 55.73], [2.11, 1.24, 53.73], [-0.01, 2.46, 52.02], [4.23, 0.01, 48.96], [2.11, 1.24, 47.24], [-0.01, 2.46, 45.25], [4.23, 0.02, 43.26], [2.11, 1.24, 41.55]], "relaxed_positions_A": [[2.12, 1.23, 6.9], [0.01, 0.0, 8.61], [0.0, 2.45, 10.63], [2.12, 1.22, 12.29], [0.0, 0.0, 14.01], [0.0, 2.45, 15.72], [2.12, 1.22, 17.38], [0.0, 0.0, 19.41], [0.0, 2.45, 21.12], [2.12, 1.22, 24.23], [0.0, 0.0, 25.93], [0.0, 2.45, 27.96], [2.12, 1.22, 29.62], [0.0, 0.0, 31.34], [0.0, 2.45, 33.05], [2.14, 1.22, 34.73], [4.23, 0.01, 36.75], [0.02, 2.44, 38.46], [-0.0, 2.46, 69.89], [4.24, 0.01, 68.18], [2.12, 1.24, 66.19], [-0.01, 2.46, 64.2], [4.24, 0.01, 62.49], [2.11, 1.23, 59.43], [-0.01, 2.46, 57.71], [4.24, 0.01, 55.72], [2.11, 1.23, 53.73], [-0.01, 2.46, 52.01], [4.24, 0.01, 48.95], [2.11, 1.23, 47.24], [-0.01, 2.46, 45.24], [4.24, 0.01, 43.24], [2.11, 1.24, 41.52]], "largest_force_eV_per_A": 0.027}, "notes_on_the_results": {"warnings": ["Spin–orbit coupling may close or invert Ge₂Sb₂Te₅'s gap, so its edges may be out by a few tenths of an eV.", "Over the whole zone, and with spin–orbit coupling, HSE06 leaves Sb₂Te₃ next to no gap, so it has no band edges to line up.", "The comparison with measurements had no search of the whole zone, and took every spin–orbit shift from r²SCAN, so it doesn't test how the edges of Ge₂Sb₂Te₅ are found here."], "why_null": "Values of hse06_gap_eV, bare_ionisation_energy_eV, bare_electron_affinity_eV, valence_offset_eV, conduction_offset_eV and alignment that aren't known to be sound are left out."}, "run_times": ["structure search with the learned potential PET-MAD and D3 (33 atoms): 71 s on 16 vCPUs (Intel Xeon).", "r²SCAN+rVV10 potentials and edges of a bulk crystal in our DFT code, 2 runs (5 to 9 atoms): 5 to 9 s each on 16 vCPUs (AMD EPYC).", "HSE06 band edges of a bulk crystal in our DFT code, 2 runs (5 to 9 atoms): 10 to 17 s each on 16 vCPUs (AMD EPYC).", "r²SCAN+rVV10 relaxation of a slab in our DFT code, 3 runs (15 to 33 atoms): 14 to 40 s each on 16 vCPUs (AMD EPYC).", "r²SCAN+rVV10 single point of a slab in our DFT code, 3 runs (15 to 33 atoms): 16 to 42 s each on 16 vCPUs (AMD EPYC, Intel Xeon).", "HSE06 band edges of Ge₂Sb₂Te₅, at listed points and over the zone, in our DFT code (9 atoms): 21 s on 16 vCPUs (Intel Xeon).", "HSE06 band edges of Ge₂Sb₂Te₅ over the zone, without and with spin–orbit coupling, each started from r²SCAN, in our DFT code (9 atoms): 351 s on 16 vCPUs (Intel Xeon).", "HSE06 band edges of Sb₂Te₃, at listed points and over the zone, in our DFT code (5 atoms): 10 s on 16 vCPUs (AMD EPYC).", "HSE06 band edges of Sb₂Te₃ over the zone, without and with spin–orbit coupling, each started from r²SCAN, in our DFT code (5 atoms): 398 s on 16 vCPUs (Intel Xeon)."]}